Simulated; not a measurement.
{"property": "nucleation of a metal on a surface: a small cluster, flat against heaped", "metal": "In", "atoms": 6, "substrate": "bare InP(110)", "series": ["In clusters on bare InP(110), by the number of atoms", "Clusters of 6 atoms on bare InP(110), by the metal", "Clusters of 6 In atoms, by the substrate"], "slab": "The slab was cut from the bulk crystal, with 5 atomic layers and a bare, relaxed back. The lowest 2 are held. Its cell has 60 atoms.", "method": "Plane-wave PAW DFT, with a dipole correction, a 2×2 k-mesh shifted off Γ and 0.03 eV of Gaussian smearing, from which the energies are extrapolated to none. r²SCAN+rVV10 (cutoff 450 eV) chose the structures. PBEsol (420 eV) and rev-vdW-DF2 (420 eV) relaxed those again wherever they give a value, with no wider search. All are on r²SCAN+rVV10's lattice. HSE06+D3(BJ) (420 eV) gives single points on r²SCAN+rVV10's structures. In the DFT code each final energy had a search for lower electronic states with collinear spins, which doesn't try every magnetic order. There is no spin–orbit, zero-point or thermal term, and no vibrations were calculated. The free atom is in each method's lowest state, which needn't be the real atom's.", "search": "The learned potentials PET-MAD-S v1.6.0 and PET-OMat-S v1.0.0 (with D3) and a third one relaxed 510 random, grown and altered starts, and any that split or came within 4.3 Å of its periodic image was dropped. r²SCAN+rVV10 at 450 eV on a 1×1 k-mesh shifted off Γ began to relax 21 of their low structures, and went on with 6, of which 2 had the full settings. A potential also chose some of the relaxations' steps, but every structure here ends on DFT's own forces (at most 0.06 eV/Å, or 0.08 in the other relaxed methods).", "definitions": "A cluster is heaped if an atom sits on top of others, or stands over 1.2 Å above one and clearly further from the slab, so an upright one counts. Any other is called flat, and can be tilted, puckered or even three-dimensional. Either may be a saddle. One under which a bond of the slab has parted counts apart, as reacted. Reactions, alloying and defects weren't searched for. But for their difference, the energies are of the lower of flat and heaped, and a positive binding is a gain.", "known_errors": "This method missed our own marks against measurements. In r²SCAN+rVV10, dimers' binding on metals had a median error of 47% (0.09 eV; always guessing the measured median gives 34%), too strong in 6 of 14, with the right sign in 10 of 11 changes over 0.1 eV. Lone atoms' binding, nearly all on metals, had a median error of 26% (0.53 eV; always guessing the measured median gives 15%), too strong in 21 of 26, with the right sign in 48 of 62 changes over 0.1 eV. Whether the flat cluster of six is the lower gave the observed wetting in 50 of 59 pairs, and wrongly said 'wets' in 9 and 'does not wet' in 0, while guessing that metals alone are wetted gets 50. No nitride, silica or passivated face was among these. A search of twice the effort from another seed, on 25 random pairs of this sort, ended over 0.1 eV lower for 8 of 129 structures and as much higher for 1 (by at most 1.2 eV, or 11% of that one's binding against free atoms). It found 6 forms that the first hadn't, and missed 3. With a denser mesh (and a metal one layer thicker) or a wider sheet, the binding per atom of 12 clusters of four against free atoms moved by at most 0.09 eV (2%). Heaped less flat moved by at most 0.11 eV (10% of its mean size), but for one case whose new search missed the lowest heap, by 2.0 eV.", "note": "Its flat form's atoms differ in height by 1.7 Å, so that form isn't a level layer.", "energies_eV": {"heaped less flat, for the whole cluster (positive if flat is lower)": {"r²SCAN+rVV10": 0.54, "PBEsol": 0.53, "rev-vdW-DF2": 0.55, "HSE06+D3(BJ)": 0.55}, "binding per atom, against lone adatoms": {"r²SCAN+rVV10": 0.4, "PBEsol": 0.41, "rev-vdW-DF2": 0.34, "HSE06+D3(BJ)": 0.43}, "binding of the last atom, against a lone adatom": {"r²SCAN+rVV10": 0.64, "PBEsol": 0.67, "rev-vdW-DF2": 0.61}, "binding per atom, against free atoms": {"r²SCAN+rVV10": 2.52, "PBEsol": 2.53, "rev-vdW-DF2": 2.32, "HSE06+D3(BJ)": 2.55}, "binding against two clusters, of 4 and 2 atoms": {"r²SCAN+rVV10": 0.98, "PBEsol": 0.84, "rev-vdW-DF2": 0.67, "HSE06+D3(BJ)": 1.05}, "binding against two clusters, of 3 and 3 atoms": {"r²SCAN+rVV10": 0.89, "PBEsol": 0.83, "rev-vdW-DF2": 0.74}}, "agreement_on_the_sign": {"heaped less flat, for the whole cluster (positive if flat is lower)": "all 4 methods agree", "binding per atom, against lone adatoms": "all 4 methods agree"}, "structures_in_r²SCAN+rVV10": {"surface_cell_ang": [[12.49, 0.0], [0.0, 11.77]], "flat": {"shape": "three-dimensional", "raised_atoms": 0, "distances_between_neighbours_ang": [2.8, 2.89, 2.95, 2.96, 3.03, 3.68], "each_atom's_nearest_in_the_slab_ang": ["P 2.56", "P 2.87", "P 2.65, In 2.86", "P 2.93, P 2.98, In 3.05", "P 2.74, In 2.97", "In 3.16"], "heights_over_the_clean_slab's_highest_atom_but_H_ang": [1.49, 2.53, 1.23, 1.31, 1.38, 2.95], "largest_move_of_a_slab_atom_but_H_ang": 0.79, "bader_charge_e": 1.57, "atoms'_Hirshfeld_moments_muB": [0.0, 0.0, 0.0, 0.0, 0.0, 0.0], "moment_of_the_cell_muB": 0.0, "highest_filled_and_lowest_empty_level_on_the_mesh_from_the_vacuum_eV": [-4.53, -3.65], "binding_within_the_cluster_lifted_off_and_frozen_eV": 7.33, "binding_of_that_frozen_cluster_to_the_slab_eV": 7.78, "distance_to_its_periodic_image_ang": 5.9, "atoms_from_its_middle_ang": ["In 0.60 -3.23 -0.32", "In 0.95 1.26 0.71", "In -1.09 2.85 -0.58", "In 3.23 2.68 -0.50", "In -2.97 -2.33 -0.44", "In -0.72 -1.23 1.14"], "nearest_slab_atoms_ang": ["P 1.25 -5.04 -2.01", "P -2.70 1.23 -1.91", "P -2.89 -4.65 -1.88", "In -0.97 5.36 -1.95", "P 1.36 1.12 -2.12", "In -4.81 -0.42 -1.79", "P 5.45 1.13 -1.75", "In 3.46 5.33 -2.01", "In -0.73 -0.52 -1.94"]}, "heaped": {"shape": "three-dimensional", "raised_atoms": 1, "distances_between_neighbours_ang": [2.83, 2.86, 2.95, 3.05, 3.08, 3.15, 3.22], "each_atom's_nearest_in_the_slab_ang": ["P 2.66, In 2.92", "P 2.60", "In 3.21", "P 2.68", "P 2.70, In 2.90", "In 4.25"], "heights_over_the_clean_slab's_highest_atom_but_H_ang": [1.3, 1.09, 2.61, 2.36, 1.24, 3.71], "largest_move_of_a_slab_atom_but_H_ang": 0.76, "bader_charge_e": 1.33, "atoms'_Hirshfeld_moments_muB": [0.0, 0.0, 0.0, 0.0, 0.0, 0.0], "moment_of_the_cell_muB": 0.0, "highest_filled_and_lowest_empty_level_on_the_mesh_from_the_vacuum_eV": [-4.35, -3.66], "binding_within_the_cluster_lifted_off_and_frozen_eV": 7.63, "binding_of_that_frozen_cluster_to_the_slab_eV": 6.92, "distance_to_its_periodic_image_ang": 6.9, "atoms_from_its_middle_ang": ["In -1.16 3.63 -0.75", "In 2.01 -1.86 -0.96", "In -0.58 -1.35 0.56", "In 0.56 1.65 0.30", "In -3.09 -1.54 -0.81", "In 2.25 -0.53 1.66"], "nearest_slab_atoms_ang": ["P 1.36 -4.04 -2.22", "P -2.64 1.96 -2.21", "P 1.39 1.75 -2.24", "P -2.79 -3.87 -2.14", "In -4.79 0.39 -2.14", "In -0.82 6.19 -2.11", "In 3.56 0.36 -2.28", "In -0.73 0.17 -2.27"]}}, "states_in_HSE06+D3(BJ)": {"flat": {"moment_of_the_cell_muB": 0.0, "highest_filled_and_lowest_empty_level_on_the_mesh_from_the_vacuum_eV": [-4.55, -3.48]}, "heaped": {"moment_of_the_cell_muB": 0.0, "highest_filled_and_lowest_empty_level_on_the_mesh_from_the_vacuum_eV": [-4.37, -3.43]}, "clean slab": {"band_edges_from_the_vacuum_on_a_2x2_mesh_through_Gamma_eV": [-5.6, -3.9]}, "D3's_part_of_heaped_less_flat_which_can_jump_with_coordination_eV": 0.09}, "lone_adatom": {"binding_against_the_free_atom_eV": {"r²SCAN+rVV10": 2.12, "PBEsol": 2.13, "rev-vdW-DF2": 1.98, "HSE06+D3(BJ)": 2.12}, "in_r²SCAN+rVV10": {"each_atom's_nearest_in_the_slab_ang": ["P 2.98, P 2.99, In 3.07"], "heights_over_the_clean_slab's_highest_atom_but_H_ang": [1.33], "largest_move_of_a_slab_atom_but_H_ang": 0.52, "bader_charge_e": 0.42, "atoms'_Hirshfeld_moments_muB": [0.4], "moment_of_the_cell_muB": 1.0, "highest_filled_and_lowest_empty_level_on_the_mesh_from_the_vacuum_eV": [-4.4, -3.71]}}, "free_atom's_unpaired_electrons": {"r²SCAN+rVV10": 1.0, "PBEsol": 1.0, "rev-vdW-DF2": 1.0, "HSE06+D3(BJ)": 1.0}, "clean_slab_in_r²SCAN+rVV10": {"band_edges_from_the_vacuum_on_a_2x2_mesh_through_Gamma_eV": [-5.41, -4.07]}, "other_runs": "Those of the lone adatom, the clean slab and the other references are in this pair's record of two atoms, and each smaller cluster's in its own.", "run_times": ["relaxations with a learned potential, and not DFT, 5 runs (66 atoms): 1 to 20 s each on one shared H100.", "search for a cluster's structures on the learned potential PET-MAD-S v1.6.0 (66 atoms): 313 s on 8 vCPUs (Intel Xeon).", "search for a cluster's structures on the learned potential PET-OMat-S v1.0.0 (66 atoms): 408 s on 8 vCPUs (AMD EPYC).", "r²SCAN+rVV10 points of a first look at a cluster, in the DFT code, 9 runs (66 atoms): 10 to 19 s each on one H100.", "r²SCAN+rVV10 points of a first look at a cluster (first steps chosen on PET-MAD-S v1.6.0, corrected to them), in the DFT code, 6 runs (66 atoms): 18 to 38 s each on one H100.", "r²SCAN+rVV10 points of a first look at a cluster (first steps chosen on PET-OMat-S v1.0.0, corrected to them), in the DFT code, 6 runs (66 atoms): 16 to 18 s each on one H100.", "r²SCAN+rVV10 points that relax a cluster, in the DFT code, 2 runs (66 atoms): 8 s each on one H100.", "r²SCAN+rVV10 points that relax a cluster (first steps chosen on PET-OMat-S v1.0.0, corrected to them), in the DFT code, 3 runs (66 atoms): 13 to 14 s each on one H100.", "r²SCAN+rVV10 points that relax a cluster (first steps chosen on PET-MAD-S v1.6.0, corrected to them), in the DFT code (66 atoms): 23 s on one H100.", "r²SCAN+rVV10 points that relax a cluster, with the search for lower states, in the DFT code (66 atoms): 15 s on one H100.", "r²SCAN+rVV10 points that relax a cluster, with the search for lower states (first steps chosen on PET-OMat-S v1.0.0, corrected to them), in the DFT code (66 atoms): 21 s on one H100.", "PBEsol points that relax a cluster, with the search for lower states, in the DFT code (66 atoms): 18 s on one H100.", "rev-vdW-DF2 points that relax a cluster, with the search for lower states, in the DFT code (66 atoms): 16 s on one H100.", "HSE06+D3(BJ) single point of a cluster on its slab, with the search for lower states, in the DFT code, 2 runs (66 atoms): 31 to 32 s each on one H100.", "r²SCAN+rVV10 single points of a cluster lifted off its slab, with the search for lower states, in the DFT code, 2 runs (6 atoms): 14 to 17 s each on one H100.", "PBEsol points that relax a cluster, with the search for lower states (first steps chosen on PET-OMat-S v1.0.0, corrected to them), in the DFT code (66 atoms): 18 s on one H100.", "rev-vdW-DF2 points that relax a cluster, with the search for lower states (first steps chosen on PET-OMat-S v1.0.0, corrected to them), in the DFT code (66 atoms): 24 s on one H100."]}